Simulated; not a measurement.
{"formula": "NaVP2S6", "space_group": "Fdd2", "property": "orbital make-up of the electronic states", "method": {"name": "r²SCAN, with Löwdin's projections of the states", "program": "our DFT code", "known_error": "In our tests on 61 crystals, our DFT code and VASP agreed within 0.05 eV on a centre and 1 point on a share nine times in ten, but another choice of orbitals often changes a share by 10 to 60% of itself, and typically moves a centre by 0.1 eV, or by 0.3 for an early metal's d and 0.7 for a metal's p."}, "notes": ["Our DFT code projects the states on free atoms' orbitals, made orthogonal by Löwdin's method, and our own script averages over energy, so counts and shares are approximate.", "A shell's centre is the mean energy of the middle 80% of its filled states, over all its element's atoms, and its marks are the means around their 10% and 90% points. Its count includes its share of the bonds, so a formally empty shell has one too.", "Energies are from the valence-band top, and states are counted down to −17 eV. A shell may have gaps between its marks, so its centre is a mean and needn't be a level. Weight in a distant band can pull a mark far out, and the centre too.", "The shares of the highest filled and the lowest empty state are means over any states that are degenerate with them. Those within 0.3 eV can differ, since a flatter band nearby can outweigh that state.", "The rest of the states lies in shells that aren't named, such as most elements' outer s, or in no orbital, as between the atoms. Most metals' empty p shells aren't projected on, so their neighbours' counts and shares take in part of that weight.", "The remaining notes are on the crystal's structure and ground state.", "r²SCAN can choose the wrong magnetic order, or give one to a crystal that really has none."], "caution": "The crystal's structure or ground state is in some doubt; see the notes after the results.", "values": {"filled_shells": {"V 3d": {"electrons_per_atom": 3.6, "centre_eV": -1.68, "lower_mark_eV": -5.0, "upper_mark_eV": -0.1}, "P 3p": {"electrons_per_atom": 2.9, "centre_eV": null, "lower_mark_eV": null, "upper_mark_eV": -3.5}, "S 3p": {"electrons_per_atom": 4.6, "centre_eV": -2.92, "lower_mark_eV": -6.2, "upper_mark_eV": -1.2}}, "shares_within_0.3_eV_of_the_valence_band_top_percent": {"V 3d": 67, "S 3p": 29, "P 3p": 1, "the rest": 3}, "shares_within_0.3_eV_of_the_conduction_band_bottom_percent": {"V 3d": 77, "S 3p": 18, "P 3p": 2, "the rest": 3}, "shares_of_the_highest_filled_state_percent": {"V 3d": 61, "S 3p": 35, "P 3p": 1, "the rest": 2}, "shares_of_the_lowest_empty_state_percent": {"V 3d": 75, "S 3p": 17, "P 3p": 2, "the rest": 6}, "other_spins_edge_below_the_valence_band_top_eV": 0.81, "other_spins_edge_above_the_conduction_band_bottom_eV": 0.99, "top_and_bottom_have_opposite_spins": false}, "structure": {"cell": {"a": 8.082, "b": 11.127, "c": 21.215}, "sites": [["Na", "8a", 0, 0, 0], ["V", "8a", 0, 0, 0.3362], ["P", "16b", 0.112, 0.4419, 0.6726], ["S", "16b", 0.0073, 0.2776, 0.8468], ["S", "16b", 0.0279, 0.2345, 0.5055], ["S", "16b", 0.0275, 0.2705, 0.6628]], "relaxed_in": "r²SCAN", "starting_structure": "a guess, made by putting other elements into another crystal's structure, and relaxing or resizing it with learned potentials"}, "ground_state": {"method": "r²SCAN", "program": "our DFT code", "energy_above_hull_meV_per_atom": 0, "magnetic_order": "ferromagnetic"}, "notes_on_the_results": {"notes": ["Part of P 3p lies far down, among the s bands, which pull its lower mark down to −13.6 eV, and can pull its centre too, which comes out at −7.74 eV, so neither is given as a value.", "The remaining notes are on the crystal's structure and ground state.", "Without a U, the gap in r²SCAN of a compound with moments on an open d shell can be several times too narrow."]}, "run_times": {"this_property": ["Our DFT code, r²SCAN single point with density of states (20 atoms, 5×5×5 k-mesh, 9×9×9 k-mesh for the density of states, spin-polarised): 2.7 min on 16 vCPUs (AMD EPYC)."]}}